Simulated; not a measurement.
{"property": "how strain changes a point defect's energies", "host": "zircon-type ZrSiO4", "formula": "ZrSiO4", "defect": "F on a site of O paired with La on a site of Zr", "symbol": "F_O–La_Zr", "method": "Plane-wave PAW DFT, in a supercell of 180 sites with one k-point away from Γ, Gaussian smearing of 0.01 eV and no symmetry, at 0 K and without vibrations, dispersion or spin–orbit coupling. Each charge starts from its own lowest site, structure and spin, which a search of many sites, rebonded shapes and random moves had found in r²SCAN and HSE06, without strain and with an older build. HSE06 relaxed the atoms to 0.005 eV/Å without strain, and to 0.01 at each strain of the series. DD-r²SCAN, r²SCAN and HSEsol each moved the atoms again, without strain. Each method has its own lattice and elastic constants, and its cutoff's middle is 510 eV in HSE06, 570 eV in DD-r²SCAN, 570 eV in r²SCAN and 570 eV in HSEsol. DD-r²SCAN is a dielectric-dependent global hybrid on r²SCAN, whose 25.7% of exact exchange is the inverse of r²SCAN's optical permittivity. Each relaxed cell was searched for lower electronic states, with an open shell's net spin held. A strained one starts from the unstrained structure and magnetic order, so another form may come lower under strain. Dipoles come from the stress less the perfect supercell's, averaged over the defect's own symmetry. Charged formation energies have Kumagai and Oba's correction, with r²SCAN's static permittivity and its slope in the strain. Their dipoles take the band edge's own slope, in place of the program's estimated offset.", "known_error": "Against measurements, and as a share of their mean size, HSE06 missed the volumes of 12 dopants in Si, Ge, GaAs and diamond by 20% on average, the pressure shifts of 16 levels in Si, Ge, GaAs and InP by 19%, and the traceless dipoles of 6 defects in Si and diamond by 26%, with every clear sign right. Most of those levels' shifts are largely the band's own. No other host was checked, and so no oxide or nitride.", "definitions": "Strain and stress are positive in tension. The conventional cell's a lies along x and its b in the plane of x and y, and tensors are listed as xx, yy, zz, yz, xz and xy. The elastic dipole is minus the formation energy's slope in the strain, with the atoms' chemical potentials fixed. The relaxation volume is that energy's slope in the pressure, where 1 Å³ is 6.24 meV/GPa. It's the crystal's change of volume at a fixed number of sites. An atom's listed neighbours are only its nearest, and may leave out bonds that are over about a tenth longer. A charged defect's values depend on where its electrons go, and have the Fermi level tied to the valence band's top unless they name the conduction band. Where a strain splits either edge, dipoles and slopes take its mean, while the series takes the highest valence state and the lowest conduction one. Under biaxial strain the crystal is a film on the named plane with a free face, and under uniaxial stress a bar along the named direction with free sides, both by linear elasticity. Slopes are for the printed orientation under each equivalent plane or direction. The series takes at each sign the one that lowers the energy most, as if the defect could turn. Each charge is oriented and turned by itself, so the difference of two charges' printed slopes needn't be a level's. The values hold only for the printed form and its copies under the host's symmetry. Any form on an unlike site or along an unlike bond wasn't strained, though it can lie close in energy and have slopes of the other sign.", "notes": ["By the search it can also take the charge -2, at which it wasn't strained.", "All the methods share a supercell and k-point that needn't have the host's symmetry. Where an unpaired electron has nearly equal orbitals to choose from, that can pick one or turn the dipole.", "r²SCAN has no value for the charge +1, since an atom moved 0.45 Å from HSE06's structure."], "host_crystal": {"space_group": "I4_1/amd", "a_b_c_Å": {"HSE06": [6.616, 6.616, 5.966], "DD-r²SCAN": [6.585, 6.585, 5.952], "r²SCAN": [6.623, 6.623, 5.988], "HSEsol": [6.574, 6.574, 5.936]}, "volume_per_atom_Å3": {"HSE06": 10.88, "DD-r²SCAN": 10.75, "r²SCAN": 10.94, "HSEsol": 10.69}, "bulk_modulus_GPa": {"HSE06": 223, "DD-r²SCAN": 238, "r²SCAN": 223, "HSEsol": 236}, "elastic_constants_in_HSE06_GPa": {"C11": 415, "C12": 65, "C13": 156, "C33": 491, "C44": 111, "C66": 50}, "band_gap_eV": {"HSE06": 6.49, "DD-r²SCAN": 7.79, "r²SCAN": 5.24, "HSEsol": 6.54}, "gap_under_pressure_meV_per_GPa": {"HSE06": 27.5, "DD-r²SCAN": 26.8, "r²SCAN": 27.6, "HSEsol": 25.3}, "dipole_to_add_per_unit_charge_for_the_conduction_band_in_HSE06_eV": [6.3, 6.3, 5.6, 0.0, 0.0, 0.0]}, "states": [{"charge": 1, "net_spin_μB": 1, "structure_in_HSE06": {"point_group_within_0.04_Å": "1", "in_words": "One La has 7 O at 2.25 to 2.46 Å, 1 F at 2.41 Å and 2 Si at 3.04 to 3.08 Å, and lies on a site of Zr, which in the perfect crystal has 8 neighbours at a mean 2.20 Å. One F has 1 Si at 1.64 Å, and lies 0.22 Å from a site of O, which in the perfect crystal has 3 neighbours at a mean 2.01 Å. The host's other largest moves are O by 0.54 Å and O by 0.39 Å. The largest moments, in μB, are 0.51 on O and 0.33 on O.", "nearest_atoms_Å": ["La -1.17 0.04 0.29", "F 1.17 -0.04 -0.29", "Si 2.46 -0.02 -1.30", "O -3.38 -0.01 -0.09", "O -1.07 -2.25 0.66", "O -2.36 0.01 2.37", "O -1.09 2.45 0.61", "O -1.06 1.26 -1.82", "O -1.07 -1.29 -1.77", "O 0.22 0.02 2.32", "Si -1.06 -0.01 3.33", "Si -1.07 -0.05 -2.79", "O -0.84 4.82 1.06", "O 0.09 6.54 2.20"]}, "Bader_charges_and_volumes_in_HSE06": "La +2.28 e and 15.9 Å³; F -0.88 e and 11.8 Å³; the perfect host's O -1.53 e and 13.3 Å³; the perfect host's Si +3.30 e and 2.8 Å³; the perfect host's Zr +2.81 e and 9.5 Å³", "elastic_dipole_eV": {"HSE06": [26.0, 20.8, 32.7, -0.5, 0.8, -1.2], "DD-r²SCAN": [26.9, 22.9, 33.8, -0.2, 0.9, -1.0], "HSEsol": [26.3, 21.0, 32.3, -0.6, 0.9, -1.2]}, "relaxation_volume_Å3": {"HSE06": 18.2, "DD-r²SCAN": 18.0, "HSEsol": 17.3}, "relaxation_volume_with_the_Fermi_level_at_the_conduction_band_Å3": {"HSE06": 22.6, "DD-r²SCAN": 22.3, "HSEsol": 21.4}, "slopes_of_the_formation_energy": {"meV_per_%_of_biaxial_strain": {"(0 0 1)": {"HSE06": -261, "DD-r²SCAN": -284, "HSEsol": -269}}, "meV_per_%_of_strain_under_uniaxial_stress": {"[1 0 0]": {"HSE06": -152, "DD-r²SCAN": -156, "HSEsol": -155}, "[0 1 0]": {"HSE06": -98, "DD-r²SCAN": -115, "HSEsol": -100}}}}, {"charge": 0, "net_spin_μB": 0, "structure_in_HSE06": {"point_group_within_0.1_Å": "m", "in_words": "One La has 7 O at 2.26 to 2.47 Å, 1 F at 2.42 Å and 2 Si at 3.04 to 3.05 Å, and lies on a site of Zr, which in the perfect crystal has 8 neighbours at a mean 2.20 Å. One F has 1 Si at 1.64 Å, and lies 0.22 Å from a site of O, which in the perfect crystal has 3 neighbours at a mean 2.01 Å.", "nearest_atoms_Å": ["La -1.17 0.01 0.28", "F 1.18 -0.01 -0.28", "Si 2.46 0.00 -1.30", "O -3.40 0.01 -0.08", "O -1.04 2.29 0.66", "O -1.06 -2.27 0.66", "O -2.37 0.01 2.38", "O -1.06 -1.28 -1.79", "O -1.06 1.29 -1.79", "O 0.22 0.01 2.32", "Si -1.06 0.01 3.32", "Si -1.07 0.00 -2.77"]}, "Bader_charges_and_volumes_in_HSE06": "La +2.27 e and 15.6 Å³; F -0.88 e and 11.8 Å³", "elastic_dipole_eV": {"HSE06": [24.2, 21.8, 27.2, 0.0, 1.1, 0.0], "DD-r²SCAN": [25.5, 23.2, 28.0, 0.0, 1.1, 0.0], "r²SCAN": [24.1, 21.7, 26.6, 0.0, 1.0, 0.0], "HSEsol": [24.6, 22.3, 26.8, 0.0, 1.1, 0.0]}, "relaxation_volume_Å3": {"HSE06": 17.1, "DD-r²SCAN": 16.9, "r²SCAN": 17.0, "HSEsol": 16.4}, "slopes_of_the_formation_energy": {"meV_per_%_of_biaxial_strain": {"(0 0 1)": {"HSE06": -288, "DD-r²SCAN": -309, "r²SCAN": -287, "HSEsol": -300}}, "meV_per_%_of_strain_under_uniaxial_stress": {"[1 0 0]": {"HSE06": -150, "DD-r²SCAN": -159, "r²SCAN": -149, "HSEsol": -154}, "[0 1 0]": {"HSE06": -125, "DD-r²SCAN": -135, "r²SCAN": -125, "HSEsol": -130}}}}], "levels": [{"transition": "(+1/0)", "above_the_valence_band_eV": {"HSE06": 0.26, "DD-r²SCAN": 0.84, "HSEsol": 0.22}, "growth_of_its_distance_from_the_valence_band_meV_per_GPa": {"HSE06": -6, "DD-r²SCAN": -7, "HSEsol": -6}, "growth_of_its_distance_from_the_conduction_band_meV_per_GPa": {"HSE06": 34, "DD-r²SCAN": 34, "HSEsol": 31}}], "agreement_of_the_methods": "Each of the defect's volumes and slopes has 3 to 4 methods. Of the 11 that aren't close to zero, they agree on every sign, and their range is a median 7% of the largest size. They agree on the order of the charges' volumes.", "series_in_HSE06": {"hydrostatic_pressure": {"volume_change_%": [-1.5, 0.0, 1.5], "pressure_GPa": [3.49, 0.0, -3.21], "band_gap_eV": [6.585, 6.493, 6.4], "charge_+1": {"change_in_formation_energy_meV": [382, 0, -374], "the_same_at_the_conduction_band_meV": [473, 0, -468], "mean_distance_from_La_to_its_7_nearest_O_Å": [2.382, 2.394, 2.407], "mean_distance_from_F_to_its_1_nearest_Si_Å": [1.639, 1.644, 1.648]}, "charge_0": {"change_in_formation_energy_meV": [362, 0, -353], "mean_distance_from_La_to_its_7_nearest_O_Å": [2.368, 2.38, 2.392], "mean_distance_from_F_to_its_1_nearest_Si_Å": [1.637, 1.642, 1.647]}, "(+1/0)_above_the_valence_band_eV": [0.24, 0.26, 0.281]}, "biaxial_strain_on_(0 0 1)": {"strain_%": [-2.0, -1.0, 0.0, 1.0, 2.0], "stress_GPa": [-8.5, -4.03, 0.0, 3.61, 6.8], "volume_change_per_unit_strain": 1.37, "band_gap_eV": [6.677, 6.583, 6.493, 6.401, 6.307], "rise_of_the_valence_top_beyond_its_mean_slope_meV": [0, 2, 0, 2, 7], "charge_+1": {"change_in_formation_energy_meV": [560, 274, 0, -248, -470], "the_same_at_the_conduction_band_meV": [743, 364, 0, -340, -656], "mean_distance_from_La_to_its_7_nearest_O_Å": [2.38, 2.387, 2.394, 2.402, 2.41], "mean_distance_from_F_to_its_1_nearest_Si_Å": [1.63, 1.637, 1.644, 1.649, 1.654]}, "charge_0": {"change_in_formation_energy_meV": [620, 299, 0, -276, -528], "mean_distance_from_La_to_its_7_nearest_O_Å": [2.366, 2.373, 2.38, 2.387, 2.394], "mean_distance_from_F_to_its_1_nearest_Si_Å": [1.629, 1.635, 1.642, 1.648, 1.653]}, "(+1/0)_above_the_valence_band_eV": [0.319, 0.285, 0.26, 0.231, 0.202]}, "uniaxial_stress_along_[1 0 0]_unless_another_is_named": {"strain_%": [-1.0, 0.0, 1.0], "stress_GPa": [-3.79, 0.0, 3.49], "volume_change_per_unit_strain": 0.65, "band_gap_eV": [6.536, 6.493, 6.449], "charge_+1": {"direction": ["[0 1 0]", null, "[1 0 0]"], "change_in_formation_energy_meV": [100, 0, -150], "the_same_at_the_conduction_band_meV": [143, 0, -194], "mean_distance_from_La_to_its_7_nearest_O_Å": [2.389, 2.394, 2.396], "mean_distance_from_F_to_its_1_nearest_Si_Å": [1.641, 1.644, 1.646]}, "charge_0": {"direction": ["[0 1 0]", null, "[1 0 0]"], "change_in_formation_energy_meV": [129, 0, -146], "mean_distance_from_La_to_its_7_nearest_O_Å": [2.375, 2.38, 2.381], "mean_distance_from_F_to_its_1_nearest_Si_Å": [1.639, 1.642, 1.645]}, "(+1/0)_above_the_valence_band_eV": [0.289, 0.26, 0.263]}}, "run_times": ["HSE06 relaxation and search for lower states of the perfect supercell, in the DFT code (180 atoms): 40 s on one H100.", "HSE06 relaxation and search for lower states, in the DFT code, 2 runs (180 atoms): 42 to 49 s each on one H100.", "HSE06 relaxations and searches for lower states under strain of the perfect supercell, in the DFT code, 4 runs (180 atoms): 57 to 122 s each on one H200.", "HSE06 relaxations and searches for lower states under strain, in the DFT code, 2 runs (180 atoms): 231 to 241 s each on one H100.", "DD-r²SCAN relaxation and search for lower states of the perfect supercell, in the DFT code (180 atoms): 60 s on one H100.", "DD-r²SCAN relaxation and search for lower states, in the DFT code, 2 runs (180 atoms): 53 to 69 s each on one H100.", "r²SCAN relaxation and search for lower states of the perfect supercell, in the DFT code (180 atoms): 416 s on 8 vCPUs (AMD EPYC).", "r²SCAN relaxation and search for lower states, in the DFT code, 2 runs (180 atoms): 348 to 1,212 s each on 8 vCPUs (AMD EPYC 9755).", "HSEsol relaxation and search for lower states of the perfect supercell, in the DFT code (180 atoms): 60 s on one H100.", "HSEsol relaxation and search for lower states, in the DFT code, 2 runs (180 atoms): 51 to 84 s each on one H100."]}